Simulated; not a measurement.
{"series": "Reactions of Ru(EtCp)(dmpd) in the gas: abstraction at C–H", "what_changes": "the other molecule", "about": "These values are gathered from the members' own records, and the series may have further members that aren't given here. A pair of members is compared in the methods that have both. The methods disagree on it if two put it in opposite orders, each by more than any stated margin, and it's otherwise too close to tell if one is within that margin. Signs are counted likewise. A percentage is null where the mean size is within the margin. Agreement between methods doesn't show that they're right.", "quantities": [{"quantity": "the reaction's enthalpy at 298 K, in kJ/mol", "methods_and_checks": ["Single points in def2-TZVPD in PySCF, on ωB97X-D3(BJ) structures (or in a few cases ωB97X-V's) that the learned potential OrbMol-v2 proposed, with harmonic thermal terms. Each is one reaction of free molecules in the gas, which was listed by rule, and the pair may react faster in another way. Against measurements on small molecules, ωB97M-V missed three of our five marks. Its reaction enthalpies are off by 7 kJ/mol on average (8%) in 27 cases with no transition metal, which passed, and by 20 (24%) in 14 with one, which missed. Its 16 rates of abstraction are off threefold on average, which passed. Its 12 other rates are off twentyfold, and their changes between like cases by 106%, which missed. The worst are its only two of transition metals: Ti(NMe2)4 with NH3 is ten million times too slow, for no known reason, and Fe(CO)4 with H2, which changes spin, 20,000 times too fast. Its 20 activation energies are off by 7 kJ/mol (42%), which missed. In that order CCSD(T), which lacks that Ti case, is off by 6%, 16%, elevenfold, eightfold and 21%. Four more cases have no calculated rate. Nearly all the rates are of silanes and germanes, and none is of Mo, W, Ru, Rh or Ir, nor of an exchange between centres, a silylation, an addition to an oxo or a transfer of O."], "members": [{"member": "Ru(EtCp)(dmpd) + CH3 → Ru(CH3C(CH2)CHC(CH2)CH2)(EtCp) + CH4 (dmpd is 2,4-dimethylpentadienyl, C7H11) (EtCp is ethylcyclopentadienyl, C7H9)", "ωB97M-V": -42.3, "PW6B95-D3(BJ)": -40.4, "PBE0-D3(BJ)": -39.5, "r²SCAN-D4": -40.0}, {"member": "Ru(EtCp)(dmpd) + CH3 → Ru(cyclo[C(CH2CH2)CHCHCHCH])(dmpd) + CH4 (dmpd is 2,4-dimethylpentadienyl, C7H11) (EtCp is ethylcyclopentadienyl, C7H9)", "ωB97M-V": -15.3, "PW6B95-D3(BJ)": -20.2, "PBE0-D3(BJ)": -17.5, "r²SCAN-D4": -17.6}, {"member": "Ru(EtCp)(dmpd) + CH3 → Ru(cyclo[C(CHCH3)CHCHCHCH])(dmpd) + CH4 (dmpd is 2,4-dimethylpentadienyl, C7H11) (EtCp is ethylcyclopentadienyl, C7H9)", "ωB97M-V": -59.7, "PW6B95-D3(BJ)": -71.5, "PBE0-D3(BJ)": -66.3, "r²SCAN-D4": -69.1}, {"member": "Ru(EtCp)(dmpd) + F → Ru(CH3C(CH2)CHC(CH2)CH2)(EtCp) + HF (dmpd is 2,4-dimethylpentadienyl, C7H11) (EtCp is ethylcyclopentadienyl, C7H9)", "note": "Its own record has doubts.", "ωB97M-V": -164.1, "PW6B95-D3(BJ)": -159.6, "PBE0-D3(BJ)": -162.1, "r²SCAN-D4": -175.3}, {"member": "Ru(EtCp)(dmpd) + F → Ru(cyclo[C(CH2CH2)CHCHCHCH])(dmpd) + HF (dmpd is 2,4-dimethylpentadienyl, C7H11) (EtCp is ethylcyclopentadienyl, C7H9)", "ωB97M-V": -137.2, "PW6B95-D3(BJ)": -139.4, "PBE0-D3(BJ)": -140.1, "r²SCAN-D4": -153.0}, {"member": "Ru(EtCp)(dmpd) + F → Ru(cyclo[C(CHCH3)CHCHCHCH])(dmpd) + HF (dmpd is 2,4-dimethylpentadienyl, C7H11) (EtCp is ethylcyclopentadienyl, C7H9)", "note": "Its own record has doubts.", "ωB97M-V": -181.6, "PW6B95-D3(BJ)": -190.7, "PBE0-D3(BJ)": -188.9, "r²SCAN-D4": -204.4}, {"member": "Ru(EtCp)(dmpd) + H → Ru(CH3C(CH2)CHC(CH2)CH2)(EtCp) + H2 (dmpd is 2,4-dimethylpentadienyl, C7H11) (EtCp is ethylcyclopentadienyl, C7H9)", "ωB97M-V": -34.7, "PW6B95-D3(BJ)": -32.1, "PBE0-D3(BJ)": -28.4, "r²SCAN-D4": -48.8}, {"member": "Ru(EtCp)(dmpd) + H → Ru(cyclo[C(CH2CH2)CHCHCHCH])(dmpd) + H2 (dmpd is 2,4-dimethylpentadienyl, C7H11) (EtCp is ethylcyclopentadienyl, C7H9)", "ωB97M-V": -7.7, "PW6B95-D3(BJ)": -12.0, "PBE0-D3(BJ)": -6.4, "r²SCAN-D4": -26.5}, {"member": "Ru(EtCp)(dmpd) + H → Ru(cyclo[C(CHCH3)CHCHCHCH])(dmpd) + H2 (dmpd is 2,4-dimethylpentadienyl, C7H11) (EtCp is ethylcyclopentadienyl, C7H9)", "ωB97M-V": -52.1, "PW6B95-D3(BJ)": -63.3, "PBE0-D3(BJ)": -55.2, "r²SCAN-D4": -77.9}, {"member": "Ru(EtCp)(dmpd) + OH → Ru(CH3C(CH2)CHC(CH2)CH2)(EtCp) + H2O (dmpd is 2,4-dimethylpentadienyl, C7H11) (EtCp is ethylcyclopentadienyl, C7H9)", "note": "Its own record has doubts.", "ωB97M-V": -93.2, "PW6B95-D3(BJ)": -87.5, "PBE0-D3(BJ)": -91.3, "r²SCAN-D4": -98.4}, {"member": "Ru(EtCp)(dmpd) + OH → Ru(cyclo[C(CH2CH2)CHCHCHCH])(dmpd) + H2O (dmpd is 2,4-dimethylpentadienyl, C7H11) (EtCp is ethylcyclopentadienyl, C7H9)", "note": "Its own record has doubts.", "ωB97M-V": -66.2, "PW6B95-D3(BJ)": -67.4, "PBE0-D3(BJ)": -69.3, "r²SCAN-D4": -76.1}, {"member": "Ru(EtCp)(dmpd) + OH → Ru(cyclo[C(CHCH3)CHCHCHCH])(dmpd) + H2O (dmpd is 2,4-dimethylpentadienyl, C7H11) (EtCp is ethylcyclopentadienyl, C7H9)", "ωB97M-V": -110.6, "PW6B95-D3(BJ)": -118.7, "PBE0-D3(BJ)": -118.1, "r²SCAN-D4": -127.5}], "agreement": {"margin": 4.0, "all methods": {"on_each_member's_sign": {"agree": 12, "disagree": 0}, "on_each_pair's_order": {"agree": 61, "disagree": 4, "too_close_to_tell": 1}}, "PW6B95-D3(BJ) against ωB97M-V": {"on_each_member's_sign": {"agree": 12, "disagree": 0}, "on_each_pair's_order": {"agree": 65, "disagree": 1}, "mean_difference": -3.18, "mean_absolute_difference_as_percent_of_the_mean_size": 7.0, "mean_absolute_difference_in_changes_between_members_as_percent_of_their_mean_size": 10.8}, "PBE0-D3(BJ) against ωB97M-V": {"on_each_member's_sign": {"agree": 12, "disagree": 0}, "on_each_pair's_order": {"agree": 65, "disagree": 0, "too_close_to_tell": 1}, "mean_difference": -1.53, "mean_absolute_difference_as_percent_of_the_mean_size": 4.9, "mean_absolute_difference_in_changes_between_members_as_percent_of_their_mean_size": 7.7}, "r²SCAN-D4 against ωB97M-V": {"on_each_member's_sign": {"agree": 12, "disagree": 0}, "on_each_pair's_order": {"agree": 62, "disagree": 3, "too_close_to_tell": 1}, "mean_difference": -12.5, "mean_absolute_difference_as_percent_of_the_mean_size": 16.0, "mean_absolute_difference_in_changes_between_members_as_percent_of_their_mean_size": 14.6}}}, {"quantity": "the enthalpy of the fastest path's highest saddle over the free reactants at 298 K, in kJ/mol", "methods_and_checks": ["Single points in def2-TZVPD in PySCF, on ωB97X-D3(BJ) structures (or in a few cases ωB97X-V's) that the learned potential OrbMol-v2 proposed, with harmonic thermal terms. Each is one reaction of free molecules in the gas, which was listed by rule, and the pair may react faster in another way. Against measurements on small molecules, ωB97M-V missed three of our five marks. Its reaction enthalpies are off by 7 kJ/mol on average (8%) in 27 cases with no transition metal, which passed, and by 20 (24%) in 14 with one, which missed. Its 16 rates of abstraction are off threefold on average, which passed. Its 12 other rates are off twentyfold, and their changes between like cases by 106%, which missed. The worst are its only two of transition metals: Ti(NMe2)4 with NH3 is ten million times too slow, for no known reason, and Fe(CO)4 with H2, which changes spin, 20,000 times too fast. Its 20 activation energies are off by 7 kJ/mol (42%), which missed. In that order CCSD(T), which lacks that Ti case, is off by 6%, 16%, elevenfold, eightfold and 21%. Four more cases have no calculated rate. Nearly all the rates are of silanes and germanes, and none is of Mo, W, Ru, Rh or Ir, nor of an exchange between centres, a silylation, an addition to an oxo or a transfer of O."], "members": [{"member": "Ru(EtCp)(dmpd) + CH3 → Ru(CH3C(CH2)CHC(CH2)CH2)(EtCp) + CH4 (dmpd is 2,4-dimethylpentadienyl, C7H11) (EtCp is ethylcyclopentadienyl, C7H9)", "ωB97M-V": 44.8, "PW6B95-D3(BJ)": 31.5, "PBE0-D3(BJ)": 27.4, "r²SCAN-D4": 25.5}, {"member": "Ru(EtCp)(dmpd) + CH3 → Ru(cyclo[C(CH2CH2)CHCHCHCH])(dmpd) + CH4 (dmpd is 2,4-dimethylpentadienyl, C7H11) (EtCp is ethylcyclopentadienyl, C7H9)", "ωB97M-V": 53.0, "PW6B95-D3(BJ)": 42.7, "PBE0-D3(BJ)": 39.1, "r²SCAN-D4": 39.4}, {"member": "Ru(EtCp)(dmpd) + CH3 → Ru(cyclo[C(CHCH3)CHCHCHCH])(dmpd) + CH4 (dmpd is 2,4-dimethylpentadienyl, C7H11) (EtCp is ethylcyclopentadienyl, C7H9)", "ωB97M-V": 38.1, "PW6B95-D3(BJ)": 26.8, "PBE0-D3(BJ)": 23.4, "r²SCAN-D4": 21.9}, {"member": "Ru(EtCp)(dmpd) + F → Ru(CH3C(CH2)CHC(CH2)CH2)(EtCp) + HF (dmpd is 2,4-dimethylpentadienyl, C7H11) (EtCp is ethylcyclopentadienyl, C7H9)", "note": "Its own record has doubts.", "ωB97M-V": -123.7, "PW6B95-D3(BJ)": -125.9, "PBE0-D3(BJ)": -132.4, "r²SCAN-D4": -157.3}, {"member": "Ru(EtCp)(dmpd) + F → Ru(cyclo[C(CHCH3)CHCHCHCH])(dmpd) + HF (dmpd is 2,4-dimethylpentadienyl, C7H11) (EtCp is ethylcyclopentadienyl, C7H9)", "note": "Its own record has doubts.", "ωB97M-V": -127.9, "PW6B95-D3(BJ)": -140.3, "PBE0-D3(BJ)": -138.4, "r²SCAN-D4": -172.9}, {"member": "Ru(EtCp)(dmpd) + H → Ru(CH3C(CH2)CHC(CH2)CH2)(EtCp) + H2 (dmpd is 2,4-dimethylpentadienyl, C7H11) (EtCp is ethylcyclopentadienyl, C7H9)", "ωB97M-V": 28.4, "PW6B95-D3(BJ)": 15.8, "PBE0-D3(BJ)": 12.9, "r²SCAN-D4": -5.6}, {"member": "Ru(EtCp)(dmpd) + H → Ru(cyclo[C(CH2CH2)CHCHCHCH])(dmpd) + H2 (dmpd is 2,4-dimethylpentadienyl, C7H11) (EtCp is ethylcyclopentadienyl, C7H9)", "ωB97M-V": 37.2, "PW6B95-D3(BJ)": 27.6, "PBE0-D3(BJ)": 24.7, "r²SCAN-D4": 8.6}, {"member": "Ru(EtCp)(dmpd) + H → Ru(cyclo[C(CHCH3)CHCHCHCH])(dmpd) + H2 (dmpd is 2,4-dimethylpentadienyl, C7H11) (EtCp is ethylcyclopentadienyl, C7H9)", "ωB97M-V": 23.4, "PW6B95-D3(BJ)": 11.9, "PBE0-D3(BJ)": 8.0, "r²SCAN-D4": -8.6}, {"member": "Ru(EtCp)(dmpd) + OH → Ru(CH3C(CH2)CHC(CH2)CH2)(EtCp) + H2O (dmpd is 2,4-dimethylpentadienyl, C7H11) (EtCp is ethylcyclopentadienyl, C7H9)", "note": "Its own record has doubts.", "ωB97M-V": -17.0, "PW6B95-D3(BJ)": -10.4, "PBE0-D3(BJ)": -21.0, "r²SCAN-D4": -41.6}, {"member": "Ru(EtCp)(dmpd) + OH → Ru(cyclo[C(CH2CH2)CHCHCHCH])(dmpd) + H2O (dmpd is 2,4-dimethylpentadienyl, C7H11) (EtCp is ethylcyclopentadienyl, C7H9)", "note": "Its own record has doubts.", "ωB97M-V": -18.2, "PW6B95-D3(BJ)": -26.5, "PBE0-D3(BJ)": -32.4, "r²SCAN-D4": -44.8}], "agreement": {"margin": 4.0, "all methods": {"on_each_member's_sign": {"agree": 8, "disagree": 2}, "on_each_pair's_order": {"agree": 40, "disagree": 0, "too_close_to_tell": 5}}, "PW6B95-D3(BJ) against ωB97M-V": {"on_each_member's_sign": {"agree": 10, "disagree": 0}, "on_each_pair's_order": {"agree": 41, "disagree": 0, "too_close_to_tell": 4}, "mean_difference": -8.49, "mean_absolute_difference_as_percent_of_the_mean_size": 19.2, "mean_absolute_difference_in_changes_between_members_as_percent_of_their_mean_size": 8.6}, "PBE0-D3(BJ) against ωB97M-V": {"on_each_member's_sign": {"agree": 10, "disagree": 0}, "on_each_pair's_order": {"agree": 41, "disagree": 0, "too_close_to_tell": 4}, "mean_difference": -12.7, "mean_absolute_difference_as_percent_of_the_mean_size": 24.8, "mean_absolute_difference_in_changes_between_members_as_percent_of_their_mean_size": 6.1}, "r²SCAN-D4 against ωB97M-V": {"on_each_member's_sign": {"agree": 8, "disagree": 2}, "on_each_pair's_order": {"agree": 41, "disagree": 0, "too_close_to_tell": 4}, "mean_difference": -27.4, "mean_absolute_difference_as_percent_of_the_mean_size": 53.4, "mean_absolute_difference_in_changes_between_members_as_percent_of_their_mean_size": 15.4}}}]}